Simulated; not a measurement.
{"material": "Pbam Bi₂Al₄O₉(010) on P-3m1 SrMg₂Sb₂(10-11)", "family": "junctions of semiconductors and insulators", "design": {"substrate": "SrMg2Sb2", "film": "Bi2Al4O9", "fit": 1}, "method": "One abrupt interface between two stoichiometric slabs in vacuum, at 0 K, with the film strained to the substrate. Indices are on the axes of each space group's standard setting. Each crystal was relaxed beforehand in r²SCAN+rVV10 in VASP. The learned potential PET-MAD ranked its faces and endings, and with D3 chose the arrangement, and but for magnetic metals and some other magnets set the film's thinning and inner displacements and each slab's far face, which DFT holds as they are. r²SCAN+rVV10 in our DFT code (PAW, 480 eV, dipole correction) relaxed up to 6 Å on each side of the interface, and the same atoms of each slab alone, for up to three pairs of endings. The values are those of the pair with the highest work of separation less the cost of its two cuts, which is the potential's less what the bare slabs gain in DFT. Band edges are those of the unstrained bulk crystals in HSE06, plus any spin–orbit shift from r²SCAN in VASP, lined up by the atoms' potentials in each slab's middle, and followed to the interface along any field there.", "check_against_measurements": {"summary": "The valence offsets were compared with published measurements on 103 pairs, whatever face was measured, and the conduction offsets on 40, many of them derived from measured gaps. They were 0.91 and 0.93 eV off (root mean square). Half of the valence offsets were within 0.38 eV, but 19 missed by over 1 eV, and the worst by 3.9 eV. Sorted afterwards, those with a face that is said to be made neutral by a partly filled plane, or with a warning of a field, did no better than predicting no change, and those with a gap of over 6 eV were about 1.2 eV off. The work and the dipole are unchecked. About a fifth of the library was added after this comparison: most of its magnets, ordered alloys and semimetals, every crystal of over 24 atoms, and those with Pr, Nd or a noble gas.", "properties": {"valence offset": {"bar": "missed, with a mean error in a change of 0.92 eV, against a bar of 0.35 and 1.76 for predicting no change", "least_change_taken_as_resolved": "0.95 eV"}, "conduction offset": {"bar": "missed, with a mean error in a change of 0.70 eV, against a bar of 0.35 and 1.42 for predicting no change", "least_change_taken_as_resolved": "0.95 eV"}}}, "warnings": ["Only those faces of Bi₂Al₄O₉ that have small cells were tried, so it may have one of lower energy.", "Nothing tests how far the two crystals would react in time, or whether this interface could be grown. Other faces, endings or oxygen contents can give very different values."], "substrate": {"formula": "SrMg2Sb2", "space_group": "P-3m1", "lattice_lengths_A": [4.714, 4.714, 7.824], "face": "(10-11)", "cells_in_the_ending": 1, "outer_planes_before_relaxing": "Mg, SrSb at 0.9 Å, Sb at 1.3 Å, Mg at 2.1 Å", "on_the_relaxed_bare_face": "each element's outermost atom lies at a depth of 0.0 Å for Mg, 0.3 Å for Sb and 0.7 Å for Sr", "hse06_gap_eV": 1.29, "r2scan_rvv10_gap_without_spin_orbit_coupling_eV": 1.3, "spin_orbit_coupling_included": true, "bare_ionisation_energy_eV": 3.9, "bare_electron_affinity_eV": 2.6}, "film": {"formula": "Bi2Al4O9", "space_group": "Pbam", "lattice_lengths_A": [7.695, 8.102, 5.677], "face": "(010)", "cells_in_the_ending": 1, "outer_planes_before_relaxing": "Bi, O₂ at 0.3 Å, Al at 1.4 Å, O₂ at 2.1 Å", "on_the_relaxed_bare_face": "each element's outermost atom lies at a depth of 0.0 Å for Bi, 0.2 Å for O and 1.5 Å for Al", "note": "The lattice lengths are the unstrained crystal's, and the bare levels the strained film's.", "hse06_gap_eV": 3.86, "r2scan_rvv10_gap_without_spin_orbit_coupling_eV": 3.17, "spin_orbit_coupling_included": true, "bare_ionisation_energy_eV": 6.33, "bare_electron_affinity_eV": 2.47}, "fit": "2 cells of Bi₂Al₄O₉(010) on 2 of SrMg₂Sb₂(10-11), with [10-1] along [2-1-1-3], in 83.2 Å² and 220 atoms; the film is strained by +0.1% and −4.9% in the plane and +2.0% along its normal", "values": {"valence_offset_eV": -3.49, "conduction_offset_eV": -0.92, "work_of_separation_J_per_m2": 0.58, "shortest_distance_across_A": 2.04, "interface_dipole_eV": -1.05, "alignment": "staggered (type II), with the lower conduction edge in Bi₂Al₄O₉ and the higher valence edge in SrMg₂Sb₂"}, "standard_errors": {}, "definitions": {"valence_offset_eV": "The film's valence edge less the substrate's.", "conduction_offset_eV": "The film's conduction edge less the substrate's.", "work_of_separation_J_per_m2": "The energy to part the interface into two relaxed slabs, with the film still strained.", "shortest_distance_across_A": "The shortest distance between an atom of the substrate and one of the film.", "interface_dipole_eV": "How far joining raises the film's levels against the substrate's, from where a common vacuum level puts them."}, "search": ["the learned potential PET-MAD, with D3's dispersion, relaxed 32 placings, and has a work of separation of 0.68 J/m² for this one", "SrMg₂Sb₂ ends, before relaxing and in one cell of its face, in Mg, SrSb at 0.9 Å, Sb at 1.3 Å, Mg at 2.1 Å", "Bi₂Al₄O₉ ends, before relaxing and in one cell of its face, in Bi, O₂ at 0.3 Å, Al at 1.4 Å, O₂ at 2.1 Å"], "other_endings": [], "bonding": "shortest distance across 2.04 Å (O–Mg, the film's atom first); contacts within 1.17 times their covalent radii and 0.7 Å of both atoms' shortest: O–Mg 2.4 per nm² at 2.04–2.07 Å, O–Sr 2.4 per nm² at 2.46–2.79 Å, Bi–Sb 1.2 per nm² at 3.11 Å, Bi–Sr 1.2 per nm² at 3.39 Å", "structure": {"cell_A": [[2.357, 8.825, 0.0], [-9.427, 0.0, 0.0], [0.0, 0.0, 60.48]], "symbols": "Mg Sb Sr Sb Mg Mg Sb Sr Sb Mg Mg Sb Sr Sb Mg Mg Sb Sr Sb Mg Mg Sb Sr Sb Mg Mg Sb Sr Sb Mg Mg Sb Sr Sb Mg Mg Sb Sr Sb Mg Mg Sb Sr Sb Mg Mg Sb Sr Sb Mg Mg Sb Sr Sb Mg Mg Sb Sr Sb Mg Mg Sb Sr Sb Mg Mg Sb Sr Sb Mg Bi O O Al O O Al Al O O O Al Bi O O O O Bi Al O O Al Al O O O Al Bi O O O O Bi Al O O Al Al O O O Al Bi O O O O Bi Al O O Al Al O O O Al Bi O O O O Bi Al O O Al Al O O O Al O O Bi Bi O O Al O O Al Al O O O Al Bi O O O O Bi Al O O Al Al O O O Al Bi O O O O Bi Al O O Al Al O O O Al Bi O O O O Bi Al O O Al Al O O O Al Bi O O O O Bi Al O O Al Al O O O Al O O Bi", "substrate_atoms": 70, "positions_from_the_learned_potential_A": [[-4.71, 2.51, 6.76], [-2.36, 3.94, 7.12], [-4.71, 6.35, 7.48], [-2.36, 8.71, 7.64], [-2.36, 1.26, 8.52], [-2.35, 4.35, 9.97], [-4.71, 5.8, 10.77], [-2.36, 8.23, 11.03], [-2.36, 1.8, 11.32], [-4.71, 3.22, 12.11], [-4.71, 6.26, 13.6], [-2.36, 7.68, 14.39], [-2.36, 1.27, 14.67], [-4.71, 3.69, 14.94], [-2.36, 5.11, 15.73], [-2.36, 8.15, 17.22], [-2.36, 0.75, 18.01], [-4.71, 3.16, 18.28], [-2.36, 5.58, 18.56], [-4.71, 7.0, 19.35], [-2.36, 1.21, 20.84], [-4.71, 2.63, 21.63], [-2.36, 5.05, 21.9], [-4.71, 7.46, 22.18], [-4.71, 0.06, 22.97], [-4.71, 3.1, 24.46], [-2.36, 4.52, 25.25], [-4.74, 6.93, 25.6], [-4.74, 0.53, 25.72], [-2.33, 1.9, 26.48], [-2.46, 5.03, 28.11], [-4.75, 6.45, 28.99], [-2.41, 8.72, 28.86], [-2.38, 2.33, 29.22], [-4.3, 4.08, 30.68], [-0.0, 2.51, 6.76], [-7.07, 3.94, 7.12], [-0.0, 6.35, 7.48], [-7.07, 8.71, 7.64], [-7.07, 1.26, 8.52], [-7.07, 4.35, 9.97], [-0.0, 5.8, 10.77], [-7.07, 8.23, 11.03], [-7.07, 1.8, 11.32], [0.0, 3.22, 12.11], [-0.0, 6.26, 13.6], [-7.07, 7.68, 14.39], [-7.07, 1.27, 14.67], [-0.0, 3.69, 14.94], [-7.07, 5.11, 15.73], [-7.07, 8.15, 17.22], [-7.07, 0.75, 18.01], [-0.0, 3.16, 18.28], [-7.07, 5.58, 18.56], [0.0, 7.0, 19.35], [-7.07, 1.21, 20.84], [0.0, 2.63, 21.63], [-7.07, 5.05, 21.9], [-0.0, 7.46, 22.18], [0.0, 0.06, 22.97], [-0.0, 3.1, 24.46], [-7.07, 4.52, 25.25], [0.04, 6.92, 25.6], [0.03, 0.51, 25.78], [-7.1, 1.96, 26.71], [-6.93, 5.01, 28.08], [0.02, 6.38, 28.95], [-7.08, 8.79, 30.25], [-6.87, 2.41, 29.57], [0.04, 3.62, 29.47], [-4.16, 7.7, 53.72], [-5.8, 7.83, 52.51], [-0.21, 1.34, 53.48], [-8.7, 0.63, 52.2], [-7.25, 1.66, 51.95], [-3.05, 8.31, 51.99], [-7.42, 3.29, 51.07], [-5.7, 1.12, 51.06], [-0.12, 0.62, 50.67], [-7.48, 5.09, 50.57], [0.24, 7.34, 50.69], [1.38, 8.26, 49.73], [-4.57, 7.09, 49.78], [-6.46, 0.57, 49.48], [-8.19, 2.76, 49.47], [-1.86, 0.52, 48.65], [-7.1, 7.16, 48.72], [-7.55, 5.05, 48.41], [-7.49, 1.52, 48.39], [-8.81, 0.62, 47.73], [-4.62, 7.28, 47.57], [-6.4, 7.74, 47.02], [-1.03, 1.05, 47.01], [-6.66, 2.19, 47.02], [-6.35, 5.92, 46.46], [1.38, 8.18, 46.3], [0.08, 7.24, 45.65], [-3.48, 8.16, 45.62], [-5.63, 8.26, 45.33], [-0.32, 1.65, 45.33], [-0.91, 8.26, 44.57], [0.85, 6.06, 44.57], [-6.43, 5.95, 44.28], [-8.76, 0.63, 44.25], [-7.46, 1.56, 43.6], [-3.41, 8.12, 43.44], [-7.51, 3.25, 42.89], [-5.81, 1.12, 42.88], [2.18, 8.8, 42.88], [-7.56, 5.08, 42.33], [0.03, 7.23, 42.16], [1.33, 8.16, 41.51], [-4.54, 7.25, 41.49], [-6.52, 0.52, 41.19], [-8.29, 2.73, 41.2], [-1.8, 0.53, 40.44], [-7.12, 7.14, 40.44], [-7.48, 5.04, 40.15], [-7.51, 1.54, 40.12], [-8.81, 0.61, 39.47], [-4.62, 7.28, 39.31], [-6.4, 7.74, 38.76], [-1.03, 1.05, 38.75], [-6.66, 2.19, 38.75], [-6.35, 5.93, 38.14], [1.39, 8.18, 38.02], [0.08, 7.26, 37.4], [-3.46, 8.15, 37.38], [-5.6, 8.26, 37.08], [-0.35, 1.64, 37.05], [-0.91, 8.25, 36.29], [0.81, 6.06, 36.28], [-6.39, 6.05, 36.01], [-8.83, 0.55, 36.02], [-7.61, 1.46, 35.15], [-3.43, 8.11, 35.17], [-7.59, 3.24, 34.74], [-5.85, 1.08, 34.73], [2.01, 8.4, 34.96], [-7.78, 4.92, 33.85], [-0.14, 7.11, 33.76], [1.3, 8.11, 33.42], [-1.5, 0.67, 32.42], [-7.04, 7.35, 32.24], [-7.16, 5.33, 31.81], [-0.62, 3.29, 53.72], [-2.27, 3.41, 52.51], [-3.74, 5.75, 53.48], [-2.81, 5.05, 52.2], [-1.35, 6.07, 51.95], [0.48, 3.9, 51.99], [-1.53, 7.71, 51.07], [0.19, 5.54, 51.06], [-3.66, 5.03, 50.67], [-3.95, 0.68, 50.57], [-5.65, 2.93, 50.69], [-4.51, 3.85, 49.73], [-1.03, 2.68, 49.78], [-0.56, 4.98, 49.48], [-2.3, 7.18, 49.47], [-5.39, 4.93, 48.65], [-3.56, 2.74, 48.72], [-4.02, 0.64, 48.41], [-1.6, 5.93, 48.39], [-2.92, 5.03, 47.73], [-1.08, 2.87, 47.57], [-2.87, 3.33, 47.02], [-4.56, 5.46, 47.01], [-0.77, 6.6, 47.02], [-2.82, 1.51, 46.46], [-4.51, 3.77, 46.3], [-5.81, 2.83, 45.65], [0.05, 3.75, 45.62], [-2.09, 3.85, 45.33], [-3.85, 6.06, 45.33], [-6.8, 3.85, 44.57], [-5.04, 1.64, 44.57], [-2.89, 1.54, 44.28], [-2.87, 5.04, 44.25], [-1.57, 5.97, 43.6], [0.13, 3.71, 43.44], [-1.62, 7.67, 42.89], [0.08, 5.53, 42.88], [-3.71, 4.39, 42.88], [-4.03, 0.66, 42.33], [-5.87, 2.81, 42.16], [-4.56, 3.75, 41.51], [-1.01, 2.84, 41.49], [-0.63, 4.93, 41.19], [-2.39, 7.14, 41.2], [-5.34, 4.94, 40.44], [-3.58, 2.73, 40.44], [-3.95, 0.63, 40.15], [-1.62, 5.95, 40.12], [-2.92, 5.02, 39.47], [-1.08, 2.87, 39.31], [-2.87, 3.33, 38.76], [-4.56, 5.46, 38.75], [-0.77, 6.6, 38.75], [-2.81, 1.51, 38.15], [-4.51, 3.77, 38.03], [-5.82, 2.86, 37.4], [0.07, 3.73, 37.37], [-2.08, 3.86, 37.07], [-3.86, 6.07, 37.05], [-6.83, 3.84, 36.29], [-5.08, 1.66, 36.3], [-2.86, 1.64, 36.01], [-2.93, 4.99, 36.0], [-1.71, 5.88, 35.12], [0.08, 3.7, 35.17], [-1.66, 7.68, 34.73], [0.05, 5.5, 34.71], [-3.95, 4.07, 34.96], [-4.19, 0.55, 33.92], [-6.08, 2.66, 33.8], [-4.68, 3.69, 33.46], [-5.18, 4.94, 32.32], [-3.63, 2.93, 32.26], [-3.47, 0.91, 31.87]], "relaxed_positions_A": [[-4.71, 2.51, 6.76], [-2.36, 3.94, 7.12], [-4.71, 6.35, 7.48], [-2.36, 8.71, 7.64], [-2.36, 1.26, 8.52], [-2.35, 4.35, 9.97], [-4.71, 5.8, 10.77], [-2.36, 8.23, 11.03], [-2.36, 1.8, 11.32], [-4.71, 3.22, 12.11], [-4.71, 6.26, 13.6], [-2.36, 7.68, 14.39], [-2.36, 1.27, 14.67], [-4.71, 3.69, 14.94], [-2.36, 5.11, 15.73], [-2.36, 8.15, 17.22], [-2.36, 0.75, 18.01], [-4.71, 3.16, 18.28], [-2.36, 5.58, 18.56], [-4.71, 7.0, 19.35], [-2.36, 1.21, 20.84], [-4.71, 2.63, 21.63], [-2.36, 5.05, 21.9], [-4.71, 7.46, 22.18], [-4.71, 0.06, 22.97], [-4.71, 3.1, 24.46], [-2.36, 4.52, 25.25], [-4.76, 6.94, 25.54], [-4.76, 0.52, 25.74], [-2.34, 1.88, 26.44], [-2.46, 5.04, 28.07], [-4.76, 6.45, 29.07], [-2.44, 8.75, 28.86], [-2.35, 2.33, 29.2], [-4.18, 4.1, 30.71], [-0.0, 2.51, 6.76], [-7.07, 3.94, 7.12], [0.0, 6.35, 7.48], [-7.07, 8.71, 7.64], [-7.07, 1.26, 8.52], [-7.07, 4.35, 9.97], [-0.0, 5.8, 10.77], [-7.07, 8.23, 11.03], [-7.07, 1.8, 11.32], [0.0, 3.22, 12.11], [0.0, 6.26, 13.6], [-7.07, 7.68, 14.39], [-7.07, 1.27, 14.67], [0.0, 3.69, 14.94], [-7.07, 5.11, 15.73], [-7.07, 8.15, 17.22], [-7.07, 0.75, 18.01], [0.0, 3.16, 18.28], [-7.07, 5.58, 18.56], [0.0, 7.0, 19.35], [-7.07, 1.21, 20.84], [0.0, 2.63, 21.63], [-7.07, 5.05, 21.9], [0.0, 7.46, 22.18], [0.0, 0.06, 22.97], [0.0, 3.1, 24.46], [-7.07, 4.52, 25.25], [0.04, 6.93, 25.57], [0.03, 0.52, 25.82], [-7.12, 1.97, 26.7], [-6.96, 5.03, 28.06], [-0.01, 6.39, 29.04], [-7.02, 8.83, 30.21], [-6.87, 2.45, 29.62], [0.04, 3.65, 29.58], [-4.14, 7.71, 53.65], [-5.79, 7.84, 52.44], [-0.19, 1.35, 53.42], [-8.69, 0.65, 52.13], [-7.23, 1.67, 51.89], [-3.04, 8.32, 51.92], [-7.41, 3.3, 51.0], [-5.69, 1.14, 50.99], [-0.11, 0.63, 50.6], [-7.47, 5.1, 50.5], [0.26, 7.36, 50.62], [1.39, 8.27, 49.66], [-4.55, 7.11, 49.71], [-6.44, 0.58, 49.42], [-8.18, 2.78, 49.41], [-1.84, 0.53, 48.58], [-7.08, 7.17, 48.66], [-7.54, 5.07, 48.35], [-7.48, 1.53, 48.33], [-8.8, 0.63, 47.67], [-4.6, 7.29, 47.51], [-6.39, 7.75, 46.96], [-1.01, 1.06, 46.94], [-6.65, 2.2, 46.95], [-6.34, 5.93, 46.39], [1.39, 8.19, 46.23], [0.09, 7.26, 45.58], [-3.47, 8.17, 45.55], [-5.62, 8.27, 45.27], [-0.3, 1.66, 45.26], [-0.89, 8.28, 44.51], [0.87, 6.07, 44.5], [-6.41, 5.96, 44.22], [-8.75, 0.64, 44.19], [-7.44, 1.57, 43.54], [-3.39, 8.14, 43.38], [-7.5, 3.27, 42.82], [-5.8, 1.13, 42.81], [2.19, 8.82, 42.82], [-7.55, 5.09, 42.26], [0.04, 7.24, 42.1], [1.34, 8.17, 41.45], [-4.53, 7.26, 41.42], [-6.51, 0.53, 41.13], [-8.27, 2.74, 41.14], [-1.79, 0.54, 40.37], [-7.1, 7.15, 40.38], [-7.47, 5.05, 40.08], [-7.49, 1.55, 40.06], [-8.79, 0.62, 39.4], [-4.6, 7.29, 39.24], [-6.39, 7.75, 38.69], [-1.01, 1.06, 38.68], [-6.65, 2.2, 38.69], [-6.35, 5.94, 38.08], [1.4, 8.19, 37.97], [0.09, 7.28, 37.32], [-3.44, 8.15, 37.27], [-5.58, 8.28, 37.03], [-0.32, 1.64, 36.99], [-0.93, 8.25, 36.24], [0.8, 6.06, 36.22], [-6.42, 6.07, 35.9], [-8.81, 0.56, 35.95], [-7.61, 1.47, 35.06], [-3.44, 8.1, 35.08], [-7.56, 3.27, 34.63], [-5.84, 1.08, 34.64], [2.04, 8.34, 34.94], [-7.72, 4.97, 33.81], [-0.12, 7.13, 33.7], [1.34, 8.12, 33.36], [-1.46, 0.72, 32.44], [-6.95, 7.43, 32.22], [-7.0, 5.41, 31.68], [-0.61, 3.3, 53.65], [-2.25, 3.43, 52.44], [-3.73, 5.76, 53.42], [-2.8, 5.06, 52.13], [-1.34, 6.08, 51.89], [0.5, 3.91, 51.92], [-1.51, 7.72, 51.0], [0.21, 5.55, 50.99], [-3.64, 5.04, 50.6], [-3.93, 0.69, 50.5], [-5.63, 2.94, 50.62], [-4.5, 3.86, 49.66], [-1.02, 2.69, 49.71], [-0.55, 4.99, 49.42], [-2.29, 7.19, 49.41], [-5.38, 4.95, 48.58], [-3.55, 2.76, 48.66], [-4.0, 0.65, 48.35], [-1.59, 5.94, 48.33], [-2.91, 5.04, 47.67], [-1.07, 2.88, 47.51], [-2.85, 3.34, 46.96], [-4.55, 5.47, 46.94], [-0.76, 6.62, 46.95], [-2.8, 1.52, 46.39], [-4.5, 3.78, 46.23], [-5.8, 2.84, 45.58], [0.07, 3.76, 45.55], [-2.08, 3.86, 45.27], [-3.84, 6.07, 45.26], [-6.78, 3.86, 44.51], [-5.02, 1.66, 44.5], [-2.88, 1.55, 44.22], [-2.85, 5.05, 44.19], [-1.55, 5.98, 43.54], [0.14, 3.72, 43.38], [-1.6, 7.68, 42.82], [0.09, 5.55, 42.81], [-3.7, 4.4, 42.82], [-4.01, 0.68, 42.26], [-5.85, 2.83, 42.1], [-4.55, 3.76, 41.45], [-0.99, 2.85, 41.42], [-0.62, 4.95, 41.13], [-2.38, 7.15, 41.14], [-5.32, 4.95, 40.37], [-3.57, 2.74, 40.38], [-3.93, 0.64, 40.08], [-1.6, 5.97, 40.06], [-2.9, 5.03, 39.4], [-1.07, 2.88, 39.24], [-2.85, 3.34, 38.69], [-4.55, 5.47, 38.68], [-0.76, 6.62, 38.69], [-2.82, 1.52, 38.09], [-4.5, 3.78, 37.98], [-5.81, 2.88, 37.32], [0.09, 3.73, 37.25], [-2.05, 3.88, 37.03], [-3.84, 6.06, 36.99], [-6.83, 3.84, 36.22], [-5.1, 1.64, 36.25], [-2.9, 1.64, 35.91], [-2.9, 4.99, 35.94], [-1.7, 5.89, 35.03], [0.09, 3.7, 35.07], [-1.64, 7.69, 34.64], [0.07, 5.51, 34.6], [-3.88, 3.96, 34.96], [-4.14, 0.6, 33.92], [-6.05, 2.67, 33.74], [-4.62, 3.67, 33.43], [-5.05, 4.99, 32.36], [-3.55, 2.93, 32.25], [-3.38, 0.93, 31.77]], "largest_force_eV_per_A": 0.038}, "run_times": ["structure search with the learned potential PET-MAD and D3 (220 atoms): 746 s on 16 vCPUs (AMD EPYC).", "r²SCAN+rVV10 potentials and edges of a bulk crystal in our DFT code, 2 runs (5 to 30 atoms): 6 to 7 s each on 16 vCPUs (AMD EPYC).", "HSE06 band edges of a bulk crystal in our DFT code (5 atoms): 12 s on 16 vCPUs (AMD EPYC).", "HSE06 band edges of a bulk crystal in our DFT code (30 atoms): 16 s on 60 vCPUs (AMD EPYC).", "r²SCAN+rVV10 relaxation of a slab in our DFT code, 3 runs (70 to 220 atoms): 73 to 686 s each on 16 vCPUs (AMD EPYC, Intel Xeon).", "r²SCAN+rVV10 single point of a slab in our DFT code, 3 runs (70 to 220 atoms): 65 to 400 s each on 16 vCPUs (AMD EPYC, Intel Xeon)."]}